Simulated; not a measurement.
{"formula": "YPdSi2", "space_group": "Pnma", "property": "Bader charges", "method": {"name": "r²SCAN, with Bader's analysis of the density", "program": "our DFT code", "known_error": "In our tests on over 100 crystals, our DFT code's and VASP's mean charges of an element differed by 0.01 e in the median, and by about 0.3 e at most, in perchlorates, where our DFT code's match a calculation with all the electrons."}, "notes": ["A Bader charge is not an oxidation state: in a salt it's usually smaller, and in an alloy it also counts how the atoms share the space.", "Our own script averages the atoms' charges, and gives any maximum of the density on a bond between two like atoms of a non-metal or metalloid to those atoms.", "Electrons between the atoms, as in an electride, count as an atom's unless the density has a maximum there."], "structure": {"cell": {"a": 7.206, "b": 3.913, "c": 10.024}, "sites": [["Y", "4c", 0.1372, 0.25, 0.1302], ["Pd", "4c", 0.0013, 0.25, 0.6176], ["Si", "4c", 0.1647, 0.25, 0.823], ["Si", "4c", 0.2186, 0.25, 0.4311]], "relaxed_in": "r²SCAN", "starting_structure": "a guess, made by putting other elements into another crystal's structure, and relaxing or resizing it with learned potentials"}, "values": {"mean_charges_e": {"Y": 1.68, "Pd": -0.85, "Si": -0.41}, "mean_basin_volumes_Å3": {"Y": 15.2, "Pd": 19.9, "Si": 17.8}}, "ground_state": {"method": "r²SCAN", "program": "our DFT code", "energy_above_hull_meV_per_atom": 0, "magnetic_order": "none"}, "run_times": {"this_property": ["Our DFT code, r²SCAN single point with Bader charges (16 atoms, 336 k-points): 17 s on 16 vCPUs (AMD EPYC)."]}}